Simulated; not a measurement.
{"subject": "a clean grain boundary", "material": "TaN (WC type)", "boundary": "(40-45) twin boundary", "method": "Plane-wave PAW DFT in our DFT code, at 0 K, without vibrations or spin–orbit coupling. The cell is a periodic bicrystal of 132 atoms, with two equivalent boundaries about 15 Å apart. r²SCAN relaxed its atoms (to 0.01 eV/Å, from a shaken start in place of the program's test for saddles) and its third vector, with the other two held at r²SCAN's bulk lattice. The boundary's energy is the bicrystal's excess over the perfect crystal, on the same k-points in the plane. The work of separation is the energy to part one boundary into two faces in the same repeat, so it has no plastic work and no larger reconstruction. The faces are as the cut leaves them, and may keep part of the boundary. r²SCAN relaxed the faces on a coarser mesh, and their energy is on the bicrystal's. The values in PBEsol and RPBE are single points on r²SCAN's structures, scaled evenly to each method's own bulk volume. The bicrystal's mesh has 72 k-points, a Gaussian smearing of 0.15 eV is extrapolated to none, and the smooth cutoff's middle is 510 eV in r²SCAN, 480 eV in PBEsol and 480 eV in RPBE. The search for lower electronic states was on for these energies.", "search": "Potentials only proposed the structures. 7,159 trials, many with annealing, varied the grains' slide and the boundary's number of atoms, in one coincidence cell alone, at the crystal's own composition. Most ran on the learned potential NEP89, and the learned potential PET-MAD ranked the best. The first two searches, which were independent, did not end on the same energy. r²SCAN relaxed 3 candidates, and this is the lowest that ended soundly, or the simplest within 0.003 J/m² plus 0.7% of it. The cut is the weakest that the potential found among 90 flat and wavy ones, with the two weakest compared in r²SCAN.", "lab_check": "Our energies of conducting compounds' boundaries have no lab check, as we found no usable measurement.", "our_tests": "These are of samples from all our crystals. Of 62 boundaries searched again, about three times as long and from other seeds, 4 fell by 3 to 5% in energy and no other by over 1%. In 30, grains 1.7 times as thick changed the energy by 1.3% on average (at most 6.5%), and the excess volume by 0.03 Å (10% of its mean). Relaxing 13 again, with no symmetry and the program's own tolerances and test for saddles, left 12 within 0.5%, while one grain of the other transformed. On six, VASP's r²SCAN was within 3% of our DFT code's in the work of separation, and in the energy within 4%, or 0.003 J/m² for a twin of 0.02.", "doubts": ["Its work of separation is an upper bound, as a larger repeat or a further search may find a weaker cut.", "Some of these results are doubtful; see the notes after them."], "geometry": {"relation": "The upper grain is the lower one turned by 180° about the boundary's normal.", "disorientation_deg": 96, "lower_grain's_directions": {"x": "[1-210]", "y": "[50-5-8]"}, "r²SCAN_lattice_constants_A": [2.937, 2.937, 2.885], "in_series": ["twins by 180° on planes through [1-210], at 84° (twice the plane's angle to (0001))"]}, "boundary_energy_J_m2": {"r²SCAN": 2.479, "PBEsol": 2.48, "RPBE": 2.082}, "work_of_separation_J_m2": {"r²SCAN": 4.55, "PBEsol": 4.76, "RPBE": 3.76}, "agreement": "The methods agree on the sign of the boundary's energy, and span 16% of r²SCAN's value. The methods agree on the sign of the work of separation, and span 22% of r²SCAN's value.", "r²SCAN_plain_faces": {"about": "r²SCAN relaxed the perfect crystal's slab, 14 Å thick or more and in its smallest repeat, at the flat cut on this plane that the potential found weakest. Where the grains' planes differ, it's the mean of their two slabs. The work to those faces is the work of that cleaving less the boundary's energy.", "work_of_cleaving_the_perfect_crystal_J_m2": 6.78, "work_of_separation_to_those_faces_J_m2": 4.3}, "r²SCAN_form": {"about": "A bond joins unlike atoms within 2.78 Å, so any between like atoms go uncounted. An atom is disturbed if its nearest shells, of twelve or more atoms, lie, as a root mean square, over a tenth of the shortest bond from their places in either grain. A hole's radius is the distance from its middle to the nearest nucleus. Counts are for one boundary.", "excess_volume_A3_per_A2": 0.5, "repeat_in_coincidence_cells": 1, "repeat's_area_A2": 50.4, "the_boundary's_plane_is": "no mirror or glide plane", "disturbed_atoms_per_nm2": 49.6, "net_bonds_missing_per_nm2": 19.8, "bonds_cut_in_separation_per_nm2": 19.8, "shortest_distances_A": {"bicrystal": {"N–N": 2.6, "N–Ta": 2.03, "Ta–Ta": 2.7}, "bulk": {"N–N": 2.88, "N–Ta": 2.23, "Ta–Ta": 2.88}}, "roomiest_hole's_radius_A": {"bicrystal": 2.15, "bulk": 1.84}}, "r²SCAN_sites": {"about": "The 12 most disturbed of the boundary's unlike sites, and then the bulk's.", "columns": ["element", "height_over_the_boundary_A", "in_each_repeat", "bonds", "shortest_bond_A", "mean_bond_A", "voronoi_volume_A3", "bader_charge_e"], "rows": [["N", -0.92, 1, 5, 2.12, 2.16, 12.8, -1.7], ["Ta", -0.66, 1, 4, 2.03, 2.1, 13.0, 1.72], ["N", -0.04, 1, 4, 2.05, 2.1, 12.0, -1.61], ["Ta", 0.55, 1, 4, 2.23, 2.29, 14.2, 0.84], ["N", 0.64, 1, 5, 2.15, 2.22, 12.1, -1.62], ["N", 0.49, 1, 5, 2.04, 2.12, 10.7, -1.69], ["Ta", -0.24, 1, 5, 2.12, 2.18, 11.9, 1.49], ["Ta", 0.31, 1, 6, 2.15, 2.2, 10.6, 2.19], ["Ta", -2.63, 1, 5, 2.1, 2.17, 11.9, 1.5], ["N", -2.23, 1, 5, 2.07, 2.13, 10.9, -1.68], ["N", 2.72, 1, 6, 2.21, 2.23, 11.2, -1.68], ["Ta", 2.68, 1, 5, 2.19, 2.21, 12.1, 1.6], ["Ta", "bulk", null, 6, 2.23, 2.23, 10.8, 1.66], ["N", "bulk", null, 6, 2.23, 2.23, 10.8, -1.66]]}, "r²SCAN_other_forms": [{"repeat_in_coincidence_cells": 1, "boundary_energy_J_m2": 2.572, "excess_volume_A3_per_A2": 0.49}, {"repeat_in_coincidence_cells": 1, "boundary_energy_J_m2": 2.574, "excess_volume_A3_per_A2": 0.32}], "r²SCAN_structure": {"about": "The relaxed bicrystal, in Cartesian Å. One boundary lies at z = 14.60, and the other at about 0.", "cell": [[2.937, 0.0, 0.0], [1.468, 17.171, 0.0], [0.0, 0.0, 29.199]], "atoms": ["Ta 2.94 9.37 0.31", "N 1.47 2.83 0.49", "Ta 1.47 13.36 0.55", "N 1.47 10.91 0.64", "Ta 1.47 6.19 1.46", "N 1.47 8.34 1.55", "Ta 2.94 2.29 1.87", "N 2.94 4.57 2.00", "Ta 2.94 15.55 2.19", "N 1.47 0.60 2.29", "Ta 1.47 11.71 2.68", "N 1.47 13.93 2.72", "Ta 2.94 8.08 3.14", "N 2.94 10.23 3.36", "Ta 1.47 4.22 3.58", "N 1.47 6.45 3.67", "Ta 2.94 0.32 3.90", "N 2.94 2.58 4.05", "Ta 2.94 13.65 4.35", "N 2.94 15.88 4.39", "Ta 1.47 9.88 4.89", "N 1.47 12.09 4.93", "Ta 2.94 6.10 5.30", "N 2.94 8.29 5.40", "Ta 1.47 2.24 5.66", "N 1.47 4.48 5.79", "Ta 1.47 15.57 6.04", "N 2.94 0.64 6.13", "Ta 2.94 11.75 6.55", "N 2.94 13.99 6.56", "Ta 1.47 7.94 7.04", "N 1.47 10.15 7.09", "Ta 2.94 4.14 7.43", "N 2.94 6.35 7.55", "Ta 1.47 0.31 7.76", "N 1.47 2.54 7.89", "Ta 1.47 13.65 8.19", "N 1.47 15.89 8.23", "N 2.94 12.05 8.73", "Ta 2.94 9.81 8.73", "Ta 1.47 6.02 9.20", "N 1.47 8.23 9.29", "Ta 2.94 2.20 9.53", "N 2.94 4.42 9.68", "Ta 2.94 15.54 9.84", "N 1.47 0.60 9.95", "Ta 1.47 11.72 10.35", "N 1.47 13.96 10.35", "N 2.94 10.13 10.96", "Ta 2.94 7.92 10.97", "Ta 1.47 4.05 11.33", "N 1.47 6.31 11.45", "Ta 2.94 0.20 11.57", "N 2.94 2.44 11.77", "N 2.94 15.84 11.93", "Ta 2.94 13.62 11.97", "N 1.47 12.17 12.37", "Ta 1.47 9.94 12.67", "Ta 2.94 5.93 13.10", "N 2.94 8.27 13.25", "Ta 1.47 1.99 13.43", "N 1.47 4.29 13.54", "N 2.94 0.42 13.68", "Ta 2.94 16.02 13.94", "Ta 1.47 12.88 14.36", "N 1.47 10.76 14.56", "Ta 1.47 7.80 14.91", "N 2.94 14.34 15.09", "Ta 2.94 3.81 15.15", "N 2.94 6.26 15.24", "Ta 2.94 10.98 16.06", "N 2.94 8.83 16.15", "Ta 1.47 14.88 16.47", "N 1.47 12.60 16.60", "Ta 1.47 1.62 16.79", "N 2.94 16.57 16.89", "Ta 2.94 5.46 17.28", "N 2.94 3.25 17.32", "Ta 1.47 9.09 17.74", "N 1.47 6.94 17.95", "Ta 2.94 12.95 18.18", "N 2.94 10.72 18.27", "Ta 1.47 16.85 18.50", "N 1.47 14.59 18.65", "Ta 1.47 3.52 18.95", "N 1.47 1.29 18.99", "Ta 2.94 7.29 19.49", "N 2.94 5.08 19.53", "Ta 1.47 11.07 19.90", "N 1.47 8.88 20.00", "Ta 2.94 14.93 20.26", "N 2.94 12.69 20.39", "Ta 2.94 1.60 20.64", "N 1.47 16.53 20.73", "Ta 1.47 5.42 21.15", "N 1.47 3.18 21.16", "Ta 2.94 9.23 21.64", "N 2.94 7.02 21.69", "Ta 1.47 13.03 22.02", "N 1.47 10.82 22.15", "Ta 2.94 16.86 22.36", "N 2.94 14.63 22.49", "Ta 2.94 3.52 22.79", "N 2.94 1.28 22.83", "N 1.47 5.12 23.33", "Ta 1.47 7.36 23.33", "Ta 2.94 11.15 23.80", "N 2.94 8.94 23.89", "Ta 1.47 14.97 24.13", "N 1.47 12.75 24.28", "Ta 1.47 1.63 24.44", "N 2.94 16.57 24.55", "Ta 2.94 5.45 24.95", "N 2.94 3.21 24.95", "N 1.47 7.04 25.56", "Ta 1.47 9.25 25.57", "Ta 2.94 13.12 25.93", "N 2.94 10.86 26.05", "Ta 1.47 16.97 26.17", "N 1.47 14.73 26.37", "N 1.47 1.33 26.53", "Ta 1.47 3.55 26.57", "N 2.94 5.00 26.97", "Ta 2.94 7.23 27.27", "Ta 1.47 11.24 27.70", "N 1.47 8.90 27.85", "Ta 2.94 15.18 28.03", "N 2.94 12.88 28.14", "N 1.47 16.75 28.28", "Ta 1.47 1.15 28.54", "Ta 2.94 4.29 28.96", "N 2.94 6.41 29.15"]}, "notes_on_the_results": {"doubts": ["Few or none of the search's random starts led straight to this form, so a lower one may well exist.", "In r²SCAN, PBEsol and RPBE the cleaved cell is spin-polarised."]}, "run_times": ["search for the boundary's low forms, on the learned potential NEP89 (in LAMMPS) and the learned potential PET-MAD, 4 runs: 1,332 to 1,864 s each on 16 vCPUs (AMD EPYC, Intel Xeon).", "r²SCAN relaxation of the bulk, in our DFT code (2 atoms): 33 s on 16 vCPUs (AMD EPYC).", "r²SCAN relaxation of one form of the boundary, with single points of it and of the perfect crystal, in our DFT code, 3 runs (132 to 136 atoms): 1,245 to 2,170 s each on 32 vCPUs (AMD EPYC 9755).", "r²SCAN single points of the bicrystal and the perfect crystal, in our DFT code, in which at least one calculation stopped for want of memory: 5,365 s on 32 vCPUs (AMD EPYC 9755).", "r²SCAN single points of the bicrystal and the perfect crystal, in our DFT code, 3 runs (132 to 136 atoms): 204 to 254 s each on one H100.", "search for the weakest cut, on the learned potential PET-MAD (132 atoms): 136 s on 16 vCPUs (AMD EPYC).", "r²SCAN relaxation and single point of the cleaved cell, in our DFT code, in which at least one calculation stopped for want of memory, 2 runs (132 atoms): 7,961 to 35,250 s each on 32 vCPUs (AMD EPYC, Intel Xeon).", "r²SCAN relaxation and single point of the cleaved cell, in our DFT code, 3 runs (66 to 132 atoms): 412 to 1,747 s each on one H100.", "PBEsol relaxation of the bulk, in our DFT code (2 atoms): 27 s on 16 vCPUs (AMD EPYC).", "PBEsol single points of the bicrystal and the perfect crystal, in our DFT code (132 atoms): 71 s on one H100.", "PBEsol single point of the cleaved cell, in our DFT code (132 atoms): 267 s on one H100.", "RPBE relaxation of the bulk, in our DFT code (2 atoms): 26 s on 16 vCPUs (AMD EPYC).", "RPBE single points of the bicrystal and the perfect crystal, in our DFT code (132 atoms): 80 s on one H100.", "RPBE single point of the cleaved cell, in our DFT code (132 atoms): 273 s on one H100.", "search for the perfect crystal's weakest flat cut, on the learned potential PET-MAD (66 atoms): 34 s on 8 vCPUs (AMD EPYC)."]}